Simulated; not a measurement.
{"material": "amorphous Mg₄₈Al₂₇Si₁₅Ti₁₀ oxide", "family": "silicate, aluminate and oxynitride glasses", "design": {"Al": 27, "Mg": 48, "Sr": 0, "La": 0, "Y": 0, "Sc": 0, "Ta": 0, "Ti": 10, "nitrogen": 0}, "nominal_atomic_percent": {"Mg": 20.13, "Al": 11.32, "Si": 6.29, "Ti": 4.19, "O": 58.07}, "method": "One small cell of this glass, which a learned potential quenched from the melt. r²SCAN in the DFT code relaxed the atoms without spin, in a cell whose volume the potential had set, and HSE06 was run on the result. A gap lies between a cell's highest filled and lowest empty levels at Γ, so tail and defect states count. The formation energy is from the elements' crystals and O₂ and N₂ molecules, with no correction. The quench is many orders of magnitude faster than any real melt's, and the glass has no hydrogen or pores, so a deposited film may be denser or lighter. This composition may crystallise or unmix when it is really melted.", "check_against_measurements": "None of these values has been checked against measurements.", "atoms_in_the_cell": {"Al": 8, "Mg": 16, "O": 46, "Si": 5, "Ti": 4}, "shows_crystalline_order": false, "formation_energy_ev_per_atom": -2.995, "r2scan_gap_ev": 3.679, "hse06_gap_ev": 5.026, "relaxation": {"converged": true, "steps": 7, "energy_change_ev": -0.096, "largest_force_left_ev_per_angstrom": 0.065}, "structure_from_the_learned_potential": {"cubic_cell_side_angstrom": 9.786, "positions_angstrom": {"Al": [[8.277, 1.062, 1.658], [3.293, 0.486, 7.363], [4.867, 4.059, 4.612], [3.36, 2.585, 9.718], [9.163, 6.65, 1.028], [7.935, 9.475, 4.4], [3.771, 6.69, 3.904], [1.172, 2.847, 7.61]], "Mg": [[1.645, 5.618, 9.06], [6.188, 1.783, 6.2], [0.115, 3.28, 0.523], [1.162, 5.263, 2.644], [2.844, 2.084, 5.004], [5.037, 9.044, 5.515], [6.093, 9.358, 8.957], [6.509, 2.918, 9.664], [0.833, 9.756, 6.02], [8.409, 4.494, 6.148], [1.668, 9.091, 9.378], [6.946, 6.081, 3.175], [0.827, 8.99, 2.885], [6.327, 6.401, 9.415], [9.448, 6.769, 4.561], [8.218, 3.232, 3.302]], "O": [[8.177, 2.415, 6.327], [8.906, 6.536, 6.557], [4.586, 3.261, 8.476], [8.154, 1.101, 3.401], [3.065, 0.966, 9.027], [9.564, 8.807, 4.693], [3.204, 4.144, 5.572], [3.886, 2.883, 3.575], [5.772, 3.875, 6.175], [6.222, 3.169, 3.523], [7.452, 6.303, 1.243], [4.914, 2.668, 1.074], [2.207, 8.839, 1.474], [5.322, 0.713, 2.767], [0.083, 7.134, 2.564], [2.012, 3.643, 8.91], [7.179, 9.697, 0.943], [9.764, 7.633, 9.36], [1.702, 0.988, 3.755], [2.854, 7.168, 9.332], [7.094, 8.155, 3.464], [6.929, 1.361, 8.328], [8.297, 5.071, 4.216], [2.263, 2.431, 1.352], [1.523, 5.892, 4.564], [4.615, 8.91, 7.627], [0.664, 4.056, 6.402], [9.112, 9.783, 7.4], [1.83, 1.565, 6.636], [6.795, 4.573, 8.531], [4.274, 1.071, 5.96], [9.538, 2.295, 8.54], [0.376, 5.205, 0.724], [5.163, 5.638, 3.961], [0.253, 0.82, 1.581], [5.21, 8.009, 0.619], [0.44, 3.25, 2.843], [7.14, 7.824, 8.362], [8.029, 2.723, 1.157], [2.092, 8.844, 7.305], [4.801, 5.957, 7.823], [4.384, 8.125, 3.031], [2.084, 6.035, 7.168], [2.959, 6.122, 2.35], [6.813, 9.747, 5.672], [3.791, 7.464, 5.521]], "Si": [[5.099, 2.314, 2.651], [1.263, 1.871, 2.461], [5.375, 4.428, 7.691], [8.417, 1.488, 7.64], [1.888, 5.045, 5.898]], "Ti": [[8.781, 7.87, 7.767], [5.955, 8.876, 2.176], [3.496, 7.375, 7.389], [3.432, 7.583, 1.295]]}}, "structure_relaxed_by_dft": {"cubic_cell_side_angstrom": 9.786, "positions_angstrom": {"Al": [[8.266, 1.08, 1.668], [3.287, 0.489, 7.362], [4.862, 4.055, 4.62], [3.366, 2.558, 9.727], [9.163, 6.641, 1.008], [7.925, 9.476, 4.404], [3.774, 6.672, 3.896], [1.165, 2.863, 7.6]], "Mg": [[1.7, 5.602, 9.049], [6.175, 1.769, 6.185], [0.095, 3.297, 0.517], [1.155, 5.255, 2.642], [2.839, 2.088, 5.006], [5.029, 9.044, 5.476], [6.088, 9.364, 8.973], [6.518, 2.906, 9.666], [0.843, 9.772, 5.99], [8.403, 4.53, 6.183], [1.714, 9.032, 9.348], [6.952, 6.059, 3.156], [0.788, 8.972, 2.861], [6.352, 6.39, 9.401], [9.449, 6.768, 4.571], [8.229, 3.211, 3.384]], "O": [[8.161, 2.428, 6.286], [8.915, 6.573, 6.586], [4.608, 3.252, 8.502], [8.145, 1.105, 3.41], [3.095, 0.933, 9.039], [9.558, 8.803, 4.683], [3.187, 4.142, 5.585], [3.871, 2.891, 3.582], [5.752, 3.845, 6.185], [6.222, 3.16, 3.548], [7.461, 6.259, 1.222], [4.933, 2.638, 1.098], [2.207, 8.822, 1.48], [5.31, 0.716, 2.865], [0.057, 7.113, 2.561], [2.028, 3.625, 8.902], [7.146, 9.735, 0.946], [9.75, 7.651, 9.356], [1.685, 0.98, 3.766], [2.879, 7.188, 9.322], [7.096, 8.161, 3.43], [6.921, 1.365, 8.294], [8.297, 5.082, 4.244], [2.254, 2.419, 1.351], [1.518, 5.898, 4.565], [4.618, 8.9, 7.625], [0.656, 4.086, 6.41], [9.114, 0.032, 7.364], [1.828, 1.574, 6.644], [6.816, 4.56, 8.51], [4.263, 1.059, 5.957], [9.506, 2.339, 8.512], [0.404, 5.215, 0.702], [5.165, 5.628, 3.959], [0.24, 0.815, 1.595], [5.212, 8.044, 0.618], [0.432, 3.246, 2.845], [7.159, 7.832, 8.368], [8.028, 2.737, 1.167], [2.098, 8.86, 7.287], [4.816, 5.94, 7.834], [4.401, 8.09, 3.018], [2.102, 6.053, 7.162], [2.952, 6.122, 2.348], [6.796, 9.742, 5.665], [3.785, 7.445, 5.511]], "Si": [[5.097, 2.313, 2.682], [1.255, 1.867, 2.469], [5.389, 4.41, 7.696], [8.402, 1.514, 7.607], [1.887, 5.062, 5.9]], "Ti": [[8.779, 7.916, 7.767], [5.946, 8.91, 2.189], [3.54, 7.377, 7.385], [3.432, 7.584, 1.305]]}}, "run_times": ["a learned potential's quench at 7 K/ps in LAMMPS, 4 melts to a run, 4 runs (396 to 403 atoms): 4,832 to 4,891 s each on 4 vCPUs (AMD EPYC).", "a learned potential's quench of 6 small cells in LAMMPS (81 atoms): 239 s on 4 vCPUs (AMD EPYC).", "r²SCAN relaxation, 6 runs (79 to 83 atoms): 29 to 196 s each on 16 vCPUs (AMD EPYC, Intel Xeon).", "r²SCAN single point, 6 runs (79 to 83 atoms): 8 to 26 s each on 16 vCPUs (AMD EPYC, Intel Xeon).", "HSE06 single point, 6 runs (79 to 83 atoms): 29 to 112 s each on 16 vCPUs (AMD EPYC)."]}